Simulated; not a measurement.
{"material": "One layer of HfSe₂ on one polar layer of CuInP₂Se₆, in both of its polarities", "series": ["One layer of a semiconductor on one of CuInP₂Se₆: the semiconductor, and with it the polar layer's strain changes", "One layer of HfSe₂ on one polar layer: the polar layer, and with it that layer's strain changes"], "method": "Plane-wave PAW DFT in VASP, with static nuclei and a dipole correction, for a free-standing stack. It's relaxed in r²SCAN+rVV10 at 600 eV and 6×6 k-points, and again in each of rev-vdW-DF2 and optB86b-vdW, on that method's own lattice. The cell has √3×√3 of the semiconductor, on its own lattice, over 1×1 of the polar layer, which is strained to fit it. Their lattices are 30° apart. HSE06-D3(BJ) gives single points on the r²SCAN+rVV10 structures, at 450 eV and 3×3 k-points. Levels are generalised Kohn–Sham ones, on the mesh and the lines of symmetry, or for HSE06 on its mesh and at the main method's edges and valleys. Spin–orbit coupling is left out unless it's named, and starts with spin were tried in r²SCAN+rVV10. Each layer's type of structure is assumed, and it may never have been made in that form. In each polarity, every registry in which the layers share a threefold axis was roughly relaxed in rev-vdW-DF2, with the semiconductor as it is and turned by 60°, and all methods take the lowest. No lower symmetry was tried. The FFT grids are set by hand, so that compared runs share them, and VASP warns wherever one is under its accurate size.", "definitions": "The binding energy is against the layers alone on the same lattice, per area of one interface, and a spacing is between the facing planes of atoms. The potential's step is the electrostatic potential in the vacuum above less that below, and so is positive where the dipole points up. An electron's vacuum level is that much higher below than above. The polarisation is the dipole per area, which is ε₀ times the step. The moved electrons are those that cross the middle of a gap as the layers are put together. A layer's edge is its highest filled or lowest empty state that lies mostly on its atoms, and is null if under 70% of that state does, if it may be a nearly free state, if the filled and empty bands cross, or if none was among the calculated bands.", "known_errors": ["These junctions weren't checked against measurements. The polar layer's strain moves its band edges, and a real junction would have a moiré in its place.", "These methods' gaps, HSE06's included, are usually under a free layer's quasiparticle gap, so they can close the gap, and move charge across it, where a real junction wouldn't."], "doubts": ["HSE06-D3(BJ)'s energy between the polarities is probably too large. In the first four junctions with Cu it was about twice r²SCAN+rVV10's, and nearly all from D3's pairwise term."], "layers_from_the_bottom": [{"layer": "CuInP₂Se₆", "structure": "of CuInP₂S₆'s type", "r²SCAN+rVV10": {"own_lattice_constant_A": 6.416, "strain_percent": 1.2, "size_of_its_own_step_V": 0.373}}, {"layer": "HfSe₂", "structure": "octahedral (T)", "r²SCAN+rVV10": {"own_lattice_constant_A": 3.748, "strain_percent": 0.0, "size_of_its_own_step_V": 0.0}}], "polarities": {"its dipole towards the semiconductor, which lies on its side with the Cu": {"binding_energy_meV_per_A2": {"r²SCAN+rVV10": 17.48}, "spacing_A": {"r²SCAN+rVV10": 3.21, "rev-vdW-DF2": 3.12, "optB86b-vdW": 3.12}, "potential's_step_V": {"r²SCAN+rVV10": 0.301, "rev-vdW-DF2": 0.219, "optB86b-vdW": 0.218, "HSE06-D3(BJ)": 0.321}, "electrons_moved_up_to_the_semiconductor_1e12_per_cm2": {"r²SCAN+rVV10": [1.81]}, "gap_eV": {"r²SCAN+rVV10": 0.807, "rev-vdW-DF2": 0.487, "optB86b-vdW": 0.479, "HSE06": 1.283}, "valence_and_conduction_edges_against_the_vacuum_above_eV": {"r²SCAN+rVV10": [-5.783, -4.976], "rev-vdW-DF2": [-5.665, -5.177], "optB86b-vdW": [-5.616, -5.137], "HSE06": [-6.103, -4.82]}, "their_places_in_the_common_cell's_folded_zone": {"r²SCAN+rVV10": ["Γ, with 97% and 3% on the layers from the bottom", "M, with 1% and 99% on the layers from the bottom"], "rev-vdW-DF2 with spin–orbit coupling": ["Γ, with 4% and 96% on the layers from the bottom", "M, with 2% and 98% on the layers from the bottom"], "HSE06": ["Γ, with 6% and 94% on the layers from the bottom", "M, with 1% and 99% on the layers from the bottom"]}, "alignment": {"r²SCAN+rVV10": "staggered, with the valence edge on the polar layer and the conduction edge on the semiconductor", "rev-vdW-DF2": "straddling, with the valence edge on the semiconductor and the conduction edge on the semiconductor", "rev-vdW-DF2 with spin–orbit coupling": "straddling, with the valence edge on the semiconductor and the conduction edge on the semiconductor", "optB86b-vdW": "mixed, with the valence edge on both and the conduction edge on the semiconductor", "HSE06": "straddling, with the valence edge on the semiconductor and the conduction edge on the semiconductor"}, "semiconductor's_valence_and_conduction_edges_over_the_polar_layer's_eV": {"r²SCAN+rVV10": [-0.137, -0.553], "rev-vdW-DF2": [null, -0.435], "rev-vdW-DF2 with spin–orbit coupling": [0.171, -0.437], "optB86b-vdW": [null, -0.466], "HSE06": [0.09, -0.625]}, "semiconductor's_edges_against_the_vacuum_below_the_polar_layer_eV": {"r²SCAN+rVV10": [-6.221, -5.277], "rev-vdW-DF2": [-5.883, -5.396], "optB86b-vdW": [null, -5.355], "HSE06": [-6.424, -5.141]}}, "its dipole away from the semiconductor, which lies on its side without the Cu": {"binding_energy_meV_per_A2": {"r²SCAN+rVV10": 16.54}, "spacing_A": {"r²SCAN+rVV10": 3.2, "rev-vdW-DF2": 3.09, "optB86b-vdW": 3.09}, "potential's_step_V": {"r²SCAN+rVV10": -0.409, "rev-vdW-DF2": -0.36, "optB86b-vdW": -0.363, "HSE06-D3(BJ)": -0.39}, "electrons_moved_up_to_the_semiconductor_1e12_per_cm2": {"r²SCAN+rVV10": [1.05]}, "gap_eV": {"r²SCAN+rVV10": 0.931, "rev-vdW-DF2": 0.491, "optB86b-vdW": 0.484, "HSE06": 1.281}, "valence_and_conduction_edges_against_the_vacuum_above_eV": {"r²SCAN+rVV10": [-5.914, -4.983], "rev-vdW-DF2": [-5.684, -5.193], "optB86b-vdW": [-5.636, -5.152], "HSE06": [-6.108, -4.827]}, "their_places_in_the_common_cell's_folded_zone": {"r²SCAN+rVV10": ["Γ, with 1% and 99% on the layers from the bottom", "M, with 2% and 98% on the layers from the bottom"], "rev-vdW-DF2 with spin–orbit coupling": ["Γ, with 0% and 100% on the layers from the bottom", "M, with 3% and 97% on the layers from the bottom"], "HSE06": ["Γ, with 0% and 100% on the layers from the bottom", "M, with 1% and 99% on the layers from the bottom"]}, "alignment": {"r²SCAN+rVV10": "straddling, with the valence edge on the semiconductor and the conduction edge on the semiconductor", "rev-vdW-DF2": "straddling, with the valence edge on the semiconductor and the conduction edge on the semiconductor", "rev-vdW-DF2 with spin–orbit coupling": "straddling, with the valence edge on the semiconductor and the conduction edge on the semiconductor", "optB86b-vdW": "straddling, with the valence edge on the semiconductor and the conduction edge on the semiconductor", "HSE06": "straddling, with the valence edge on the semiconductor and the conduction edge on the semiconductor"}, "semiconductor's_valence_and_conduction_edges_over_the_polar_layer's_eV": {"r²SCAN+rVV10": [0.199, -0.196], "rev-vdW-DF2": [0.29, -0.137], "rev-vdW-DF2 with spin–orbit coupling": [0.419, -0.143], "optB86b-vdW": [0.287, -0.17], "HSE06": [0.426, -0.266]}, "semiconductor's_edges_against_the_vacuum_below_the_polar_layer_eV": {"r²SCAN+rVV10": [-5.505, -4.574], "rev-vdW-DF2": [-5.324, -4.833], "optB86b-vdW": [-5.273, -4.789], "HSE06": [-5.718, -4.437]}}}, "changes_as_the_dipole_turns_towards_the_semiconductor": {"energy_meV_per_A2": {"r²SCAN+rVV10": -0.94, "rev-vdW-DF2": -0.5, "optB86b-vdW": -0.55, "HSE06-D3(BJ)": -2.41}, "methods_agree_on_the_lower_polarity": "yes", "potential's_step_V": {"r²SCAN+rVV10": 0.71, "rev-vdW-DF2": 0.578, "optB86b-vdW": 0.581, "HSE06-D3(BJ)": 0.711}, "mean_electrostatic_potential_at_the_semiconductor's_atoms_over_the_polar_layer's_V": {"r²SCAN+rVV10": 0.343, "rev-vdW-DF2": 0.266, "rev-vdW-DF2 with spin–orbit coupling": 0.264, "optB86b-vdW": 0.268, "HSE06": 0.342}, "semiconductor's_valence_edge_over_the_polar_layer's_eV": {"r²SCAN+rVV10": -0.336, "rev-vdW-DF2 with spin–orbit coupling": -0.248, "HSE06": -0.336, "methods_agree_on_the_sign": "yes"}, "semiconductor's_conduction_edge_over_the_polar_layer's_eV": {"r²SCAN+rVV10": -0.358, "rev-vdW-DF2": -0.298, "rev-vdW-DF2 with spin–orbit coupling": -0.294, "optB86b-vdW": -0.296, "HSE06": -0.359, "methods_agree_on_the_sign": "yes"}}, "r²SCAN+rVV10_structure_with_the_dipole_towards_the_semiconductor": {"cell_A": [[5.6225, -3.2462, 0.0], [5.6225, 3.2462, 0.0], [0.0, 0.0, 24.0]], "fractional_positions": {"Cu": "0.0000 0.0000 0.4240", "In": "0.3333 0.3333 0.3571", "P": "0.6667 0.6667 0.4134; 0.6667 0.6667 0.3197", "Se": "0.6405 0.0071 0.4408; 0.3336 0.9811 0.2956; 0.3525 0.6405 0.4408; 0.6853 0.3336 0.2956; 0.0071 0.3525 0.4408; 0.9811 0.6853 0.2956; 0.3327 0.9999 0.5745; 0.6661 0.0002 0.7044; 0.6674 0.3327 0.5745; 0.0002 0.3337 0.7044; 0.9999 0.6674 0.5745; 0.3337 0.6661 0.7044", "Hf": "0.0000 0.0000 0.6397; 0.3333 0.3333 0.6393; 0.6667 0.6667 0.6395"}}, "run_times": ["r²SCAN+rVV10 relaxation in VASP, 2 runs (3 atoms): 133 to 221 s each on 8 vCPUs (AMD EPYC).", "r²SCAN+rVV10 relaxation in VASP, 3 runs (10 atoms): 972 to 1,671 s each on 16 vCPUs (AMD EPYC).", "rev-vdW-DF2 relaxation in VASP (3 atoms): 160 s on 8 vCPUs (AMD EPYC).", "rev-vdW-DF2 relaxation in VASP, 16 runs (10 to 19 atoms): 616 to 3,809 s each on 16 vCPUs (AMD EPYC).", "r²SCAN+rVV10 relaxation in VASP, 2 runs (19 atoms): 2,117 to 3,005 s each on 32 vCPUs (AMD EPYC).", "r²SCAN+rVV10 single point and bands in VASP, 2 runs (19 atoms): 3,912 to 5,467 s each on 32 vCPUs (AMD EPYC).", "r²SCAN+rVV10 single points in VASP (9 atoms): 567 s on 16 vCPUs (Intel Xeon).", "rev-vdW-DF2 single point and bands in VASP, 2 runs (19 atoms): 1,523 to 2,636 s each on 32 vCPUs (AMD EPYC, Intel Xeon).", "single point and bands in VASP, with no result as it ran out of memory, 2 runs: 4,700 to 5,988 s each on 32 vCPUs (Intel Xeon).", "rev-vdW-DF2 single point and bands with spin–orbit coupling in VASP, 2 runs (19 atoms): 7,201 to 13,621 s each on 60 vCPUs (Intel Xeon).", "rev-vdW-DF2 single points in VASP (9 atoms): 597 s on 8 vCPUs (Intel Xeon).", "optB86b-vdW relaxation in VASP (3 atoms): 157 s on 8 vCPUs (AMD EPYC).", "optB86b-vdW relaxation in VASP, 4 runs (10 to 19 atoms): 529 to 3,737 s each on 16 vCPUs (AMD EPYC).", "optB86b-vdW single point and bands in VASP, 2 runs (19 atoms): 2,129 to 4,120 s each on 32 vCPUs (AMD EPYC, Intel Xeon).", "optB86b-vdW single points in VASP (9 atoms): 578 s on 8 vCPUs (Intel Xeon).", "r²SCAN+rVV10 single points with spin in VASP, 2 runs (19 atoms): 2,076 to 3,333 s each on 32 vCPUs (AMD EPYC, Intel Xeon).", "r²SCAN+rVV10 single points of the layers, together and alone, in VASP, 2 runs (19 atoms): 1,825 to 2,238 s each on 32 vCPUs (AMD EPYC, Intel Xeon).", "HSE06-D3(BJ) single point in VASP, 2 runs (19 atoms): 1,765 to 2,160 s each on 32 vCPUs (AMD EPYC, Intel Xeon)."]}